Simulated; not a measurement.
{"formula": "Ra3Bi2O6", "space_group": "I4/mmm", "property": "Bader charges", "method": {"name": "r²SCAN, with Bader's analysis of the density", "program": "our DFT code", "known_error": "In our tests on over 100 crystals, our DFT code's and VASP's mean charges of an element differed by 0.01 e in the median, and by about 0.3 e at most, in perchlorates, where our DFT code's match a calculation with all the electrons."}, "notes": ["A Bader charge is not an oxidation state: in a salt it's usually smaller, and in an alloy it also counts how the atoms share the space.", "Our own script averages the atoms' charges, and gives any maximum of the density on a bond between two like atoms of a non-metal or metalloid to those atoms.", "The values leave out spin–orbit coupling.", "The remaining notes are on the crystal's structure and ground state.", "Nearly all the compounds of Ra from which the hull is built are copies of like elements' compounds, so a missing competing phase is likelier than usual."], "structure": {"cell": {"a": 4.605, "c": 21.055}, "sites": [["Ra", "2a", 0, 0, 0], ["Ra", "4e", 0, 0, 0.1811], ["Bi", "4e", 0, 0, 0.4062], ["O", "4e", 0, 0, 0.307], ["O", "8g", 0, 0.5, 0.093]], "relaxed_in": "r²SCAN", "starting_structure": "a guess, made by putting other elements into another crystal's structure, with its cell estimated from like compounds, by learned potentials and a fit to DFT's volumes"}, "values": {"mean_charges_e": {"Ra": 1.59, "Bi": 1.72, "O": -1.37}, "mean_basin_volumes_Å3": {"Ra": 29.0, "Bi": 19.4, "O": 16.3}}, "ground_state": {"method": "r²SCAN", "program": "our DFT code", "energy_above_hull_meV_per_atom": 0, "magnetic_order": "none"}, "notes_on_the_results": {"notes": ["The remaining notes are on the crystal's structure and ground state.", "At its size, the gap in r²SCAN is typically 20 to 40% too narrow, by our tests, and can be under half the real one."]}, "run_times": {"this_property": ["Our DFT code, r²SCAN single point with Bader charges (11 atoms, 243 k-points): 31 s on 4 vCPUs (Intel Xeon)."]}}